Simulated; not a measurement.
{"series": "Single impacts of He on bare W(100), along the normal, aimed at point 7 of an evenly scattered sequence", "what_changes": "the impact's energy", "about": "These values are gathered from the members' own records, and the series may have further members that aren't given here. A pair of members is compared in the methods that have both. The methods disagree on it if two put it in opposite orders, each by more than any stated margin, and it's otherwise too close to tell if one is within that margin. Signs are counted likewise. A percentage is null where the mean size is within the margin. Agreement between methods doesn't show that they're right.", "quantities": [{"quantity": "the share of its energy that the projectile takes away, in %", "methods_and_checks": ["Each value is from one trajectory of a neutral atom into a slab at rest, by Born–Oppenheimer dynamics in VASP in the functional that is named. In r²SCAN this method passed our check against measured scattering and trapping of noble gases on Pt and W, which doesn't test damage or sputtering. The periodic cells are small, which can change what leaves and the damage. Such cells were tested against much larger ones with Ar, on a learned potential. Where either cell lost an atom off its top, both lost as many in about 70%. The counts of broken bonds differed by 28% of their mean. Bonds are judged by distance."], "members": [{"member": "8 eV", "note": "In r²SCAN: The He is reflected, and keeps 7.53 eV (94.2% of its energy). Nothing else leaves within 122 fs. No bond is left broken or new. Its own record lists a doubt.", "r²SCAN": 94.2}, {"member": "15 eV", "note": "In r²SCAN: The He is reflected, and keeps 13.74 eV (91.6% of its energy). Nothing else leaves within 100 fs. No bond is left broken or new.", "r²SCAN": 91.6}, {"member": "25 eV", "note": "In r²SCAN: The He is reflected, and keeps 21.46 eV (85.8% of its energy). Nothing else leaves within 109 fs. No bond is left broken or new.", "r²SCAN": 85.8}]}, {"quantity": "the projectile's greatest depth beneath the host's highest atom, in Å", "methods_and_checks": ["Each value is from one trajectory of a neutral atom into a slab at rest, by Born–Oppenheimer dynamics in VASP in the functional that is named. In r²SCAN this method passed our check against measured scattering and trapping of noble gases on Pt and W, which doesn't test damage or sputtering."], "members": [{"member": "8 eV", "note": "Its own record lists a doubt.", "r²SCAN": -0.01}, {"member": "15 eV", "r²SCAN": 0.41}, {"member": "25 eV", "r²SCAN": 0.69}]}, {"quantity": "the greatest kinetic energy of any of the slab's atoms, in eV", "methods_and_checks": ["Each value is from one trajectory of a neutral atom into a slab at rest, by Born–Oppenheimer dynamics in VASP in the functional that is named. In r²SCAN this method passed our check against measured scattering and trapping of noble gases on Pt and W, which doesn't test damage or sputtering."], "members": [{"member": "8 eV", "note": "Its own record lists a doubt.", "r²SCAN": 0.14}, {"member": "15 eV", "r²SCAN": 0.9}, {"member": "25 eV", "r²SCAN": 1.91}]}, {"quantity": "the potential energy at the step with the greatest force on the projectile, in eV", "methods_and_checks": ["Single points in VASP on structures from one r²SCAN trajectory for each member, counted from the slab at rest and the projectile far away. All the methods share those structures, and what an impact leaves is partly chance, so their agreement doesn't make a jump between members a trend. No such energy has been checked against a measurement."], "members": [{"member": "8 eV", "note": "Its own record lists a doubt.", "r²SCAN": 4.41, "r²SCAN+rVV10": 4.36, "PBEsol": 4.06, "RPBE": 4.73}, {"member": "15 eV", "r²SCAN": 13.43, "r²SCAN+rVV10": 13.38, "PBEsol": 12.92, "RPBE": 13.85}, {"member": "25 eV", "r²SCAN": 23.83, "r²SCAN+rVV10": 23.78, "PBEsol": 23.27, "RPBE": 24.31}], "agreement": {"margin": 0.2, "all methods": {"on_each_member's_sign": {"agree": 3, "disagree": 0}, "on_each_pair's_order": {"agree": 3, "disagree": 0}}, "r²SCAN+rVV10 against r²SCAN": {"on_each_member's_sign": {"agree": 3, "disagree": 0}, "on_each_pair's_order": {"agree": 3, "disagree": 0}, "mean_difference": -0.05, "mean_absolute_difference_as_percent_of_the_mean_size": 0.4, "mean_absolute_difference_in_changes_between_members_as_percent_of_their_mean_size": 0.0}, "PBEsol against r²SCAN": {"on_each_member's_sign": {"agree": 3, "disagree": 0}, "on_each_pair's_order": {"agree": 3, "disagree": 0}, "mean_difference": -0.473, "mean_absolute_difference_as_percent_of_the_mean_size": 3.4, "mean_absolute_difference_in_changes_between_members_as_percent_of_their_mean_size": 1.1}, "RPBE against r²SCAN": {"on_each_member's_sign": {"agree": 3, "disagree": 0}, "on_each_pair's_order": {"agree": 3, "disagree": 0}, "mean_difference": 0.407, "mean_absolute_difference_as_percent_of_the_mean_size": 2.9, "mean_absolute_difference_in_changes_between_members_as_percent_of_their_mean_size": 0.8}}}]}